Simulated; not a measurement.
{"reaction": "TiF4 + SiH2Cl2 → TiClF3 + SiH2ClF", "what": "Exchange of ligands in the gas: F on Ti changes places with Cl on the Si of SiH2Cl2.", "about": "One reaction of two uncharged molecules in the gas. The first is a precursor for atomic layer or chemical vapour deposition, a fragment of one or the product of its earlier exchanges, and the other a co-reactant, etchant, by-product or radical that it may meet. Such reactions run where doses overlap, and are only analogues of those on a surface. The reaction was listed by rule, so the same pair may react faster in another way, and its molecules may never have been made. Each is taken as a monomer, though some, such as BH3 and many of Al's, dimerise. Formulas show which atoms are joined, and no multiple bonds.", "method": {"program": "PySCF 2.15.1, in Gaussian basis sets with density fitting. Elements beyond Kr have scalar-relativistic core potentials, and lighter ones no relativity.", "search": "The learned potential OrbMol-v2 searched each molecule's shapes, conformers and spins. It sought the path from random guesses with the bonds half made, and by drawing the free molecules together, and followed each saddle down on both sides. Isomers of one complex are taken to interconvert freely.", "structures": "The lowest few forms of each molecule and the lowest path's saddles were relaxed in ωB97X-D3(BJ), in def2-TZVP with def2-SVP on C and H. So were that path's intermediates, and the reactants' complex and the deepest one where the potential binds them by over 34 kJ/mol, in one whole spin. That functional also gave the harmonic vibrations (by finite differences), the dipoles, the Mayer bond orders and the Hirshfeld charges, whose free atoms are spherical, spin-restricted Hartree–Fock ones.", "energies": "Single points on those structures in def2-TZVPD, with no counterpoise correction. ωB97M-V is the main method, and each molecule has the spin that is lowest in it. Open shells are unrestricted, and so is a singlet saddle, pair's complex or molecule with a partly filled d shell, where ωB97X-D3(BJ) finds that lower. Those states were tested for stability only in that functional, from which the others start. The d⁰ molecules of Cr, Ru and Os were tested too, unless a doubt says otherwise, but are taken as open shells only where all four functionals prefer that by 8 kJ/mol or more, since exact exchange favours it. Other singlet molecules are restricted and untested. r²SCAN has no exact exchange, and usually puts barriers too low. Spin–orbit coupling is left out, but for the levels of free O, OH and halogen atoms, which are from separate first-order PBE0 runs in our DFT code.", "CCSD(T)": "On restricted Hartree–Fock orbitals with a frozen core, in def2-TZVPP, plus MP2's change on going to def2-QZVPP. It isn't extrapolated to a complete basis. Transition metals' outer s and p shells, and the d shells of Ga to Br and In to I, are correlated in these valence bases with no counterpoise correction, which overbinds their saddles and complexes (by up to 26 kJ/mol, or 39%, in a few tests in MP2).", "thermal_terms": "Ideal gases at 1 bar, of rigid rotors with unscaled harmonic vibrations, each in one conformer. The entropy of modes under about 100 cm⁻¹ is damped by Grimme's formula. All the methods share these terms.", "rates": "Transition-state theory from the free reactants over each saddle, with Eckart's tunnelling. That is in series with their meeting, as hard spheres 5 Å across, and with the products' parting, by detailed balance with such a meeting (or for a single product, with its falling apart at kT/h). They're forward rates, in the limit of high pressure, with any complex in a steady state. An error of 10 kJ/mol changes one eightfold at 300 °C. The shared entropies' error can be tenfold too, and isn't in the spread."}, "known_errors": ["Against measurements on small molecules, ωB97M-V missed three of our five marks. Its reaction enthalpies are off by 7 kJ/mol on average (8%) in 27 cases with no transition metal, which passed, and by 20 (24%) in 14 with one, which missed. Its 16 rates of abstraction are off threefold on average, which passed. Its 12 other rates are off twentyfold, and their changes between like cases by 106%, which missed. The worst are its only two of transition metals: Ti(NMe2)4 with NH3 is ten million times too slow, for no known reason, and Fe(CO)4 with H2, which changes spin, 20,000 times too fast. Its 20 activation energies are off by 7 kJ/mol (42%), which missed. In that order CCSD(T), which lacks that Ti case, is off by 6%, 16%, elevenfold, eightfold and 21%. Four more cases have no calculated rate. Nearly all the rates are of silanes and germanes, and none is of Mo, W, Ru, Rh or Ir, nor of an exchange between centres, a silylation, an addition to an oxo or a transfer of O.", "In 47 random cases with a rate, most of them small, a separate search from other random starts gave one over ten times higher in 1 (2%), by 300,000 times, and over ten times lower in 2.", "DFT refines only the potential's lowest saddle for a stage, unless that fails. "], "molecules": {"TiF4": {"spin": "singlet", "reacting_bonds": ["Ti–F 1.74 Å, order 0.98"], "dipole_D": 0.0, "symmetry_number": 12}, "SiH2Cl2": {"spin": "singlet", "reacting_bonds": ["Si–Cl 2.04 Å, order 1.18"], "charges_e": ["Si +0.35"], "dipole_D": 1.23, "symmetry_number": 2}, "TiClF3": {"spin": "singlet", "reacting_bonds": ["Ti–Cl 2.17 Å, order 1.12"], "dipole_D": 0.09, "symmetry_number": 3}, "SiH2ClF": {"spin": "singlet", "reacting_bonds": ["Si–F 1.59 Å, order 1.11"], "charges_e": ["Si +0.44"], "dipole_D": 1.38, "symmetry_number": 1}}, "reaction_enthalpy_at_298_K_kJ_mol": {"ωB97M-V": -14.8, "PW6B95-D3(BJ)": -18.3, "PBE0-D3(BJ)": -13.3, "r²SCAN-D4": -18.0, "CCSD(T)": -24.0, "range": "10.7 kJ/mol, 61% of their mean size", "signs": "agree"}, "of_which_zero_point_kJ_mol": 0.8, "reaction_entropy_at_298_K_J_mol_K": 16.3, "ωB97M-V_reaction_free_energy_at_1_bar_kJ_mol": {"100 °C": -20.9, "200 °C": -22.4, "300 °C": -23.9, "400 °C": -25.4}, "paths": [{"whole_spin": "singlet", "tries": 192, "path": "The lowest found. A lower one may exist.", "stages": [{"saddle_between": "the reactants' complex and the products' complex, by descents in DFT", "imaginary_mode_cm-1": "169i", "enthalpy_over_the_free_reactants_at_298_K_kJ_mol": {"ωB97M-V": 60.3, "PW6B95-D3(BJ)": 56.8, "PBE0-D3(BJ)": 62.8, "r²SCAN-D4": 55.7, "CCSD(T)": 58.3, "range": "7.1 kJ/mol, 12% of their mean size", "signs": "agree"}, "of_which_zero_point_kJ_mol": 3.9, "entropy_at_298_K_J_mol_K": -157.9, "parting": ["Ti–F 2.05 Å, order 0.34", "Si–Cl 2.39 Å, order 0.56"], "forming": ["Ti–Cl 2.35 Å, order 0.70", "Si–F 1.79 Å, order 0.62"], "charge_on_the_first_reactants_atoms_e": -0.05, "structure_Å": "Ti 0.00 0.00 0.00; F -1.08 -1.18 0.67; F -0.88 1.44 1.17; F 1.46 0.21 0.92; F 0.61 -0.84 -1.40; Cl -2.27 4.32 -0.83; Si -1.91 2.72 0.46; H -1.55 3.53 1.64; H -3.15 1.94 0.47; Cl -0.85 1.67 -1.42"}]}], "rates": {"°C": [100, 200, 300, 400], "log10_rate_constant_cm3_per_molecule_and_s": {"ωB97M-V": [-23.2, -21.3, -20.0, -19.1], "PW6B95-D3(BJ)": [-22.7, -20.9, -19.7, -18.8], "PBE0-D3(BJ)": [-23.5, -21.6, -20.2, -19.3], "r²SCAN-D4": [-22.5, -20.8, -19.6, -18.8], "CCSD(T)": [-22.9, -21.1, -19.8, -19.0], "range": [1.0, 0.8, 0.6, 0.5]}, "ωB97M-V_log10_chance_per_collision": [-13.6, -11.8, -10.6, -9.7], "ωB97M-V_limited_at_300_°C_by": "a saddle", "ωB97M-V_tunnelling_factor_at_the_highest_saddle": [1.0, 1.0, 1.0, 1.0]}, "run_times": ["search over shapes, conformers and spins, with the learned potential OrbMol-v2, 4 runs (5 atoms): 13 to 23 s each on 4 vCPUs (AMD EPYC, Intel Xeon).", "ωB97X-D3(BJ) relaxations and vibrations, and single points in four functionals, in PySCF, 2 runs (5 atoms): 105 to 138 s each on 8 vCPUs (AMD EPYC).", "ωB97X-D3(BJ) relaxations and vibrations, and single points in four functionals, in PySCF, 2 runs (5 atoms): 51 to 66 s each on 4 vCPUs (AMD EPYC).", "search for a reaction's path, with the learned potential OrbMol-v2, 2 runs (10 atoms): 100 to 332 s each on 16 vCPUs (AMD EPYC, Intel Xeon).", "ωB97X-D3(BJ) saddle search and vibrations, and single points in four functionals, in PySCF (10 atoms): 2,541 s on 8 vCPUs (AMD EPYC).", "CCSD(T) in a triple-zeta basis, and MP2 in that and a quadruple-zeta one, in PySCF (10 atoms): 1,530 s on 16 vCPUs (AMD EPYC).", "CCSD(T) in a triple-zeta basis, and MP2 in that and a quadruple-zeta one, in PySCF, 2 runs (5 atoms): 162 to 285 s each on 8 vCPUs (AMD EPYC).", "CCSD(T) in a triple-zeta basis, and MP2 in that and a quadruple-zeta one, in PySCF, 2 runs (5 atoms): 50 to 63 s each on 4 vCPUs (AMD EPYC)."]}